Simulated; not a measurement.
{"material": "P6/mmm NdGa₂(0001) on R-3c Al₂O₃(0001)", "family": "metals on semiconductors and insulators", "design": {"substrate": "Al2O3", "film": "NdGa2", "fit": 1}, "method": "One abrupt interface between two stoichiometric slabs in vacuum, at 0 K, with the film strained to the substrate. Indices are on the axes of each space group's standard setting. Each crystal was relaxed beforehand in r²SCAN+rVV10 in VASP. The learned potential PET-MAD ranked its faces and endings, and with D3 chose the arrangement, and but for magnetic metals and some other magnets set the film's thinning and inner displacements and each slab's far face, which DFT holds as they are. r²SCAN+rVV10 in our DFT code (PAW, 480 eV, dipole correction) relaxed up to 6 Å on each side of the interface, and the same atoms of each slab alone, for up to three pairs of endings. The values are those of the pair with the highest work of separation less the cost of its two cuts, which is the potential's less what the bare slabs gain in DFT. Band edges are those of the unstrained bulk crystals in HSE06, plus any spin–orbit shift from r²SCAN in VASP, lined up by the atoms' potentials in each slab's middle, and followed to the interface along any field there.", "check_against_measurements": {"summary": "The barriers were compared with published measurements on 249 pairs, whatever face was measured and with a pair's two barriers related by its measured gap, and were 0.45 eV off for electrons and 0.53 for holes (root mean square), with the largest misses on wide gaps. Their differences between two substrates under one metal beat predicting none, though for electrons only narrowly without the gaps of over 5 eV, but those between two metals on one substrate didn't: they were 0.44 eV off against 0.38, though 70% of those measured at 0.2 eV or more had the right sign. The works were compared with those of 62 pairs, mostly from liquid drops on ceramics or glass and then raised by 28% (the median by which the solid metals' calculated surface energies exceed their liquids' measured surface tensions), and were 0.76 J/m² too high on average, most of all on nitrides, SiC and diamond, and their differences were worse than predicting none (1.04 against 0.54 J/m²). The dipole is unchecked. Where two metals' barriers were calculated to differ by 0.65 eV or more, the measured difference was typically a third of that, so a ranking of metals is the calculation's, and may not hold in real contacts. The 25 electron barriers that were calculated at 0.6 eV or less, with 1.5 eV or more for holes, were 0.5 eV too low on average. About a fifth of the library was added after this comparison: most of its magnets, ordered alloys and semimetals, every crystal of over 24 atoms, and those with Pr, Nd or a noble gas. Eleven electron barriers with those metals, seven of them Cr's, were then 0.77 eV off, or 0.43 without Cr on BN, which was 2.2 eV too low. Three more were stopped unfinished.", "properties": {"electron barrier": {"bar": "missed, with an error in a change of substrate of 0.63 eV, against a bar of 0.40 and 1.31 for predicting no change", "least_change_taken_as_resolved": "0.65 eV"}, "hole barrier": {"bar": "missed, with an error in a change of substrate of 0.80 eV, against a bar of 0.40 and 1.71 for predicting no change", "least_change_taken_as_resolved": "0.8 eV"}}, "failed": {"a barrier's change between two metals on one substrate": "an error of 0.44 eV, against a bar of 0.40 and 0.38 for predicting no change", "work of separation": "an error in a change of 1.04 J/m², against a bar of 0.45 and 0.54 for predicting no change"}}, "known_limit": "Against measurements of liquid metals on crystals with a gap, this method's works of separation did worse than predicting no change. They are those of ideal, clean faces, and can be many times the measured ones, above all on diamond, SiC and nitrides. Our DFT code often warns that a k-mesh, which is shifted off Γ, lacks the crystal's symmetry. For 107 bulk crystals with that warning, the HSE06 gaps were within 0.1 eV of VASP's. Its effect on the slabs is untested.", "warnings": ["The 4f electrons of Nd are held in the core, as for a trivalent atom, by pslibrary's PAW files with an added f projector that was set by agreement with VASP.", "Nothing tests how far the two crystals would react in time, or whether this interface could be grown. Other faces, endings or oxygen contents can give very different values."], "caution": "Some of these results are doubtful; see the notes after them.", "substrate": {"formula": "Al2O3", "space_group": "R-3c", "lattice_lengths_A": [4.749, 4.749, 12.952], "face": "(0001)", "cells_in_the_ending": 1, "outer_planes_before_relaxing": "Al, O₃ at 0.8 Å, Al at 1.7 Å, Al at 2.2 Å", "on_the_relaxed_bare_face": "each element's outermost atom lies at a depth of 0.0 Å for Al and 0.2 Å for O", "hse06_gap_eV": 8.2, "r2scan_rvv10_gap_without_spin_orbit_coupling_eV": 7.18, "spin_orbit_coupling_included": false, "bare_ionisation_energy_eV": 7.6, "bare_electron_affinity_eV": -0.59}, "film": {"formula": "NdGa2", "space_group": "P6/mmm", "lattice_lengths_A": [4.232, 4.232, 4.293], "face": "(0001)", "cells_in_the_ending": 1, "outer_planes_before_relaxing": "Nd, Ga₂ at 2.1 Å", "on_the_relaxed_bare_face": "each element's outermost atom lies at a depth of 0.0 Å for Nd and 2.1 Å for Ga", "note": "The lattice lengths are the unstrained crystal's, and the bare levels the strained film's.", "bare_work_function_eV": 3.46}, "fit": "4 cells of NdGa₂(0001) on 3 of Al₂O₃(0001), with [2-1-10] along [10-10], in 58.6 Å² and 156 atoms; the film is strained by −2.8% and −2.8% in the plane and +3.7% along its normal", "values": {"electron_barrier_eV": 2.6, "hole_barrier_eV": 5.59, "work_of_separation_J_per_m2": 1.96, "shortest_distance_across_A": 2.67, "interface_dipole_eV": 1.45}, "standard_errors": {}, "definitions": {"electron_barrier_eV": "The substrate's conduction edge less the Fermi level.", "hole_barrier_eV": "The Fermi level less the substrate's valence edge.", "work_of_separation_J_per_m2": "The energy to part the interface into two relaxed slabs, with the film still strained.", "shortest_distance_across_A": "The shortest distance between an atom of the substrate and one of the film.", "interface_dipole_eV": "How far joining raises the film's levels against the substrate's, from where a common vacuum level puts them."}, "search": ["the learned potential PET-MAD, with D3's dispersion, relaxed 32 placings of 2 pairs of endings, and has a work of separation of 1.95 J/m² for this one", "Al₂O₃ ends, before relaxing and in one cell of its face, in Al, O₃ at 0.8 Å, Al at 1.7 Å, Al at 2.2 Å", "NdGa₂ ends, before relaxing and in one cell of its face, in Nd, Ga₂ at 2.1 Å", "the potential has no spin, and was given La in place of Nd"], "other_endings": ["in the same DFT with NdGa₂ ending in Ga₂, Nd at 2.1 Å, which ranks 0.96 J/m² behind: electron barrier 4.50 eV, hole barrier 3.69 eV, dipole +0.74 eV and work of separation 1.05 J/m², with a bare work function of 4.65 eV for NdGa₂ and Ga–O nearest across (its joined cell's furthest atom, of Ga, moved 0.72 Å)"], "bonding": "shortest distance across 2.67 Å (Nd–O, the film's atom first); contacts within 1.17 times their covalent radii and 0.7 Å of both atoms' shortest: Nd–O 10.2 per nm² at 2.67–2.92 Å, Nd–Al 11.9 per nm² at 3.05–3.15 Å", "structure": {"cell_A": [[0.0, 8.226, 0.0], [-7.124, -4.113, 0.0], [0.0, 0.0, 43.2]], "symbols": "Al O O O Al Al O O O Al Al O O O Al Al O O O Al Al O O O Al Al O O O Al Al O O O Al Al O O O Al Al O O O Al Al O O O Al Al O O O Al Al O O O Al Al O O O Al Al O O O Al Al O O O Al Al O O O Al Al O O O Al Al O O O Al Al O O O Al Al O O O Al Al O O O Al Al O O O Al Al O O O Al Al O O O Al Ga Ga Nd Ga Ga Nd Ga Ga Nd Ga Ga Nd Ga Ga Nd Ga Ga Nd Ga Ga Nd Ga Ga Nd Ga Ga Nd Ga Ga Nd Ga Ga Nd Ga Ga Nd", "substrate_atoms": 120, "positions_from_the_learned_potential_A": [[-4.75, 2.74, 7.13], [-3.95, 1.27, 7.32], [-3.87, 4.17, 7.32], [-1.68, 2.78, 7.32], [-2.37, 1.37, 8.21], [-7.12, 4.11, 8.47], [-3.11, 0.09, 9.47], [-0.9, 1.37, 9.47], [-3.11, 2.65, 9.47], [-4.75, 2.74, 10.34], [-2.37, 1.37, 10.8], [-4.02, 4.0, 11.65], [-6.2, 2.74, 11.65], [-4.02, 1.48, 11.65], [-2.37, 4.11, 12.49], [-4.75, 2.74, 12.97], [-3.1, 2.85, 13.81], [-5.67, 4.11, 13.81], [-0.73, 1.26, 13.81], [-2.37, 1.37, 14.64], [-4.75, 0.0, 15.13], [-1.65, 2.63, 15.96], [-3.83, 1.37, 15.96], [-1.65, 0.11, 15.96], [-4.75, 2.74, 16.8], [-2.37, 1.37, 17.29], [-5.48, 1.48, 18.12], [-3.29, 2.74, 18.12], [-5.48, 4.0, 18.12], [-2.4, 4.14, 18.96], [-4.75, 2.74, 19.46], [-4.03, 1.24, 20.29], [-3.81, 4.12, 20.29], [-1.52, 2.8, 20.39], [-2.4, 1.34, 21.35], [-4.74, -0.0, 21.59], [-3.18, 0.08, 22.47], [-0.83, 1.36, 22.48], [-3.1, 2.7, 22.41], [-4.75, 2.74, 23.02], [-7.12, -1.37, 7.13], [-6.32, -2.84, 7.32], [-6.25, 0.06, 7.32], [-4.05, -1.33, 7.32], [-4.75, 5.48, 8.21], [-2.37, 4.11, 8.47], [-5.49, 4.2, 9.47], [-3.27, 5.48, 9.47], [-5.49, -1.46, 9.47], [-7.12, -1.37, 10.34], [-4.75, -2.74, 10.8], [-6.4, -0.11, 11.65], [-1.45, 2.74, 11.65], [-6.4, -2.63, 11.65], [-4.75, -0.0, 12.49], [-7.12, -1.37, 12.97], [-5.48, -1.26, 13.81], [-0.92, 4.11, 13.81], [-3.1, 5.37, 13.81], [-4.75, 5.48, 14.64], [-7.12, 4.11, 15.13], [-4.02, -1.48, 15.96], [-6.2, -2.74, 15.96], [-4.02, 4.22, 15.96], [-0.0, 2.74, 16.8], [-4.75, 5.48, 17.29], [-0.73, 1.48, 18.12], [-5.67, -1.37, 18.12], [-0.73, 4.0, 18.12], [-4.71, 0.01, 18.96], [-0.0, 2.74, 19.28], [-6.41, -2.71, 20.39], [-6.31, -0.08, 20.39], [-4.03, -1.28, 20.31], [-4.71, 5.48, 21.35], [-0.01, 8.22, 21.59], [-5.53, 4.19, 22.41], [-3.23, 5.44, 22.47], [-5.51, -1.4, 22.48], [-7.12, -1.37, 21.75], [-2.37, -1.37, 7.13], [-1.57, 5.38, 7.32], [-1.5, 0.06, 7.32], [-6.43, 2.78, 7.32], [-7.12, 1.37, 8.21], [-4.75, -0.0, 8.47], [-0.74, 4.2, 9.47], [-5.65, 1.37, 9.47], [-0.74, 6.76, 9.47], [-2.37, 6.85, 10.34], [-0.0, 5.48, 10.8], [-1.65, -0.11, 11.65], [-3.83, -1.37, 11.65], [-1.65, 5.6, 11.65], [-0.0, 8.23, 12.49], [-2.37, 6.85, 12.97], [-0.73, 6.97, 13.81], [-3.29, -0.0, 13.81], [-5.48, 1.26, 13.81], [-0.0, 5.48, 14.64], [-2.37, 4.11, 15.13], [-6.4, 2.63, 15.96], [-1.45, 5.48, 15.96], [-6.4, 0.11, 15.96], [-2.37, 6.85, 16.8], [-7.12, 1.37, 17.29], [-3.1, 5.6, 18.12], [-0.92, 6.85, 18.12], [-3.1, -0.11, 18.12], [-0.02, 8.19, 18.96], [-2.37, -1.37, 19.47], [-1.63, 5.37, 20.31], [-1.46, 0.02, 20.31], [-6.41, 2.87, 20.29], [-0.02, 5.52, 21.35], [-2.38, 4.12, 21.59], [-0.78, 4.15, 22.48], [-5.61, 1.34, 22.41], [-0.72, 6.83, 22.47], [-2.37, -1.37, 23.09], [-5.93, 0.68, 36.07], [-4.74, -1.38, 36.07], [-7.11, -1.37, 34.01], [-5.93, 0.69, 31.74], [-4.74, -1.36, 31.74], [-7.11, -1.36, 29.46], [-5.93, 0.68, 27.16], [-4.76, -1.36, 27.02], [-0.0, 2.75, 24.91], [-5.93, 4.79, 36.07], [-4.74, 2.74, 36.07], [-7.11, 2.75, 34.01], [-5.93, -3.42, 31.74], [-4.74, 2.75, 31.74], [-7.12, 2.75, 29.49], [-5.93, -3.42, 27.16], [-4.74, 2.74, 27.41], [-7.12, 2.72, 25.08], [-2.37, 2.74, 36.07], [-1.18, 0.68, 36.07], [-3.55, 0.69, 34.01], [-2.37, 2.75, 31.74], [-1.18, 0.69, 31.74], [-3.55, 0.69, 29.49], [-2.37, 2.74, 27.16], [-1.17, 0.69, 27.02], [-3.53, 0.7, 25.09], [-2.37, 6.85, 36.07], [-1.18, 4.79, 36.07], [-3.55, 4.8, 34.01], [-2.37, -1.36, 31.74], [-1.18, 4.81, 31.74], [-3.55, 4.81, 29.49], [-2.37, 6.86, 27.44], [-1.18, 4.79, 27.01], [-3.58, 4.81, 25.08]], "relaxed_positions_A": [[-4.75, 2.74, 7.13], [-3.95, 1.27, 7.32], [-3.87, 4.17, 7.32], [-1.68, 2.78, 7.32], [-2.37, 1.37, 8.21], [-7.12, 4.11, 8.47], [-3.11, 0.09, 9.47], [-0.9, 1.37, 9.47], [-3.11, 2.65, 9.47], [-4.75, 2.74, 10.34], [-2.37, 1.37, 10.8], [-4.02, 4.0, 11.65], [-6.2, 2.74, 11.65], [-4.02, 1.48, 11.65], [-2.37, 4.11, 12.49], [-4.75, 2.74, 12.97], [-3.1, 2.85, 13.81], [-5.67, 4.11, 13.81], [-0.73, 1.26, 13.81], [-2.37, 1.37, 14.64], [-4.75, 0.0, 15.13], [-1.65, 2.63, 15.96], [-3.83, 1.37, 15.96], [-1.65, 0.11, 15.96], [-4.75, 2.74, 16.8], [-2.37, 1.37, 17.29], [-5.48, 1.48, 18.12], [-3.29, 2.74, 18.12], [-5.48, 4.0, 18.12], [-2.4, 4.14, 18.98], [-4.75, 2.74, 19.48], [-4.02, 1.24, 20.28], [-3.81, 4.12, 20.28], [-1.53, 2.8, 20.37], [-2.4, 1.34, 21.37], [-4.73, 0.0, 21.62], [-3.18, 0.08, 22.5], [-0.83, 1.36, 22.47], [-3.11, 2.69, 22.38], [-4.75, 2.75, 23.06], [-7.12, -1.37, 7.13], [-6.32, -2.84, 7.32], [-6.25, 0.06, 7.32], [-4.05, -1.33, 7.32], [-4.75, 5.48, 8.21], [-2.37, 4.11, 8.47], [-5.49, 4.2, 9.47], [-3.27, 5.48, 9.47], [-5.49, -1.46, 9.47], [-7.12, -1.37, 10.34], [-4.75, -2.74, 10.8], [-6.4, -0.11, 11.65], [-1.45, 2.74, 11.65], [-6.4, -2.63, 11.65], [-4.75, 0.0, 12.49], [-7.12, -1.37, 12.97], [-5.48, -1.26, 13.81], [-0.92, 4.11, 13.81], [-3.1, 5.37, 13.81], [-4.75, 5.48, 14.64], [-7.12, 4.11, 15.13], [-4.02, -1.48, 15.96], [-6.2, -2.74, 15.96], [-4.02, 4.22, 15.96], [0.0, 2.74, 16.8], [-4.75, 5.48, 17.29], [-0.73, 1.48, 18.12], [-5.67, -1.37, 18.12], [-0.73, 4.0, 18.12], [-4.71, 0.0, 18.98], [0.0, 2.74, 19.29], [-6.41, -2.72, 20.37], [-6.31, -0.08, 20.37], [-4.03, -1.28, 20.31], [-4.71, 5.48, 21.36], [-0.01, 8.21, 21.61], [-5.53, 4.19, 22.38], [-3.23, 5.43, 22.49], [-5.51, -1.4, 22.47], [-7.12, -1.37, 21.75], [-2.37, -1.37, 7.13], [-1.57, 5.38, 7.32], [-1.5, 0.06, 7.32], [-6.43, 2.78, 7.32], [-7.12, 1.37, 8.21], [-4.75, -0.0, 8.47], [-0.74, 4.2, 9.47], [-5.65, 1.37, 9.47], [-0.74, 6.76, 9.47], [-2.37, 6.85, 10.34], [-0.0, 5.48, 10.8], [-1.65, -0.11, 11.65], [-3.83, -1.37, 11.65], [-1.65, 5.6, 11.65], [0.0, 8.23, 12.49], [-2.37, 6.85, 12.97], [-0.73, 6.97, 13.81], [-3.29, 0.0, 13.81], [-5.48, 1.26, 13.81], [0.0, 5.48, 14.64], [-2.37, 4.11, 15.13], [-6.4, 2.63, 15.96], [-1.45, 5.48, 15.96], [-6.4, 0.11, 15.96], [-2.37, 6.85, 16.8], [-7.12, 1.37, 17.29], [-3.1, 5.6, 18.12], [-0.92, 6.85, 18.12], [-3.1, -0.11, 18.12], [-0.01, 8.19, 18.98], [-2.37, -1.37, 19.49], [-1.63, 5.38, 20.31], [-1.47, 0.01, 20.31], [-6.41, 2.86, 20.28], [-0.02, 5.52, 21.37], [-2.38, 4.13, 21.61], [-0.78, 4.15, 22.47], [-5.61, 1.35, 22.39], [-0.72, 6.82, 22.5], [-2.38, -1.38, 23.16], [-5.93, 0.67, 35.82], [-4.74, -1.39, 35.82], [-7.12, -1.37, 33.76], [-5.93, 0.69, 31.5], [-4.75, -1.37, 31.5], [-7.12, -1.37, 29.31], [-5.94, 0.68, 27.1], [-4.75, -1.38, 27.02], [0.0, 2.74, 24.89], [-5.93, 4.79, 35.82], [-4.74, 2.73, 35.82], [-7.12, 2.74, 33.76], [-5.93, -3.43, 31.5], [-4.75, 2.74, 31.5], [-7.12, 2.74, 29.35], [-5.93, -3.43, 27.12], [-4.75, 2.74, 27.33], [-7.11, 2.7, 25.06], [-2.37, 2.73, 35.82], [-1.18, 0.67, 35.82], [-3.55, 0.68, 33.76], [-2.37, 2.74, 31.5], [-1.19, 0.69, 31.5], [-3.56, 0.68, 29.35], [-2.37, 2.74, 27.12], [-1.18, 0.68, 27.0], [-3.55, 0.71, 25.06], [-2.37, 6.84, 35.82], [-1.18, 4.78, 35.82], [-3.55, 4.79, 33.76], [-2.37, -1.37, 31.5], [-1.19, 4.8, 31.5], [-3.56, 4.8, 29.34], [-2.37, 6.85, 27.36], [-1.19, 4.79, 27.02], [-3.59, 4.8, 25.07]], "largest_force_eV_per_A": 0.048}, "notes_on_the_results": {"warnings": ["The joined cell has rearranged, moving an atom of Al in Al₂O₃ by 1.5 Å, and another search could end elsewhere."]}, "run_times": ["structure search with the learned potential PET-MAD and D3 (156 atoms): 544 s on 16 vCPUs (AMD EPYC).", "r²SCAN+rVV10 potentials and edges of a bulk crystal in our DFT code (10 atoms): 8 s on 16 vCPUs (AMD EPYC).", "HSE06 band edges of a bulk crystal in our DFT code (10 atoms): 20 s on 16 vCPUs (Intel Xeon).", "r²SCAN+rVV10 relaxation of a slab in our DFT code, 5 runs (36 to 156 atoms): 32 to 193 s each on 16 vCPUs (AMD EPYC).", "r²SCAN+rVV10 single point of a slab in our DFT code, 2 runs (156 atoms): 170 to 236 s each on 60 vCPUs (Intel Xeon).", "r²SCAN+rVV10 single point of a slab in our DFT code, 3 runs (36 to 120 atoms): 59 to 99 s each on 16 vCPUs (AMD EPYC)."]}